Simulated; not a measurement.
{"material": "P-3m1 Sb₂Te(0001) on P3₁21 BaZnO₂(0001)", "family": "metals on semiconductors and insulators", "design": {"substrate": "BaZnO2", "film": "Sb2Te", "fit": 1}, "method": "One abrupt interface between two stoichiometric slabs in vacuum, at 0 K, with the film strained to the substrate. Indices are on the axes of each space group's standard setting. Each crystal was relaxed beforehand in r²SCAN+rVV10 in VASP. The learned potential PET-MAD ranked its faces and endings, and with D3 chose the arrangement, and but for magnetic metals and some other magnets set the film's thinning and inner displacements and each slab's far face, which DFT holds as they are. r²SCAN+rVV10 in our DFT code (PAW, 480 eV, dipole correction) relaxed up to 6 Å on each side of the interface, and the same atoms of each slab alone, for up to three pairs of endings. The values are those of the pair with the highest work of separation less the cost of its two cuts, which is the potential's less what the bare slabs gain in DFT. Band edges are those of the unstrained bulk crystals in HSE06, plus any spin–orbit shift from r²SCAN in VASP, lined up by the atoms' potentials in each slab's middle, and followed to the interface along any field there.", "check_against_measurements": {"summary": "The barriers were compared with published measurements on 249 pairs, whatever face was measured and with a pair's two barriers related by its measured gap, and were 0.45 eV off for electrons and 0.53 for holes (root mean square), with the largest misses on wide gaps. Their differences between two substrates under one metal beat predicting none, though for electrons only narrowly without the gaps of over 5 eV, but those between two metals on one substrate didn't: they were 0.44 eV off against 0.38, though 70% of those measured at 0.2 eV or more had the right sign. The works were compared with those of 62 pairs, mostly from liquid drops on ceramics or glass and then raised by 28% (the median by which the solid metals' calculated surface energies exceed their liquids' measured surface tensions), and were 0.76 J/m² too high on average, most of all on nitrides, SiC and diamond, and their differences were worse than predicting none (1.04 against 0.54 J/m²). The dipole is unchecked. Where two metals' barriers were calculated to differ by 0.65 eV or more, the measured difference was typically a third of that, so a ranking of metals is the calculation's, and may not hold in real contacts. The 25 electron barriers that were calculated at 0.6 eV or less, with 1.5 eV or more for holes, were 0.5 eV too low on average. About a fifth of the library was added after this comparison: most of its magnets, ordered alloys and semimetals, every crystal of over 24 atoms, and those with Pr, Nd or a noble gas. Eleven electron barriers with those metals, seven of them Cr's, were then 0.77 eV off, or 0.43 without Cr on BN, which was 2.2 eV too low. Three more were stopped unfinished.", "properties": {"electron barrier": {"bar": "missed, with an error in a change of substrate of 0.63 eV, against a bar of 0.40 and 1.31 for predicting no change", "least_change_taken_as_resolved": "0.65 eV"}, "hole barrier": {"bar": "missed, with an error in a change of substrate of 0.80 eV, against a bar of 0.40 and 1.71 for predicting no change", "least_change_taken_as_resolved": "0.8 eV"}}, "failed": {"a barrier's change between two metals on one substrate": "an error of 0.44 eV, against a bar of 0.40 and 0.38 for predicting no change", "work of separation": "an error in a change of 1.04 J/m², against a bar of 0.45 and 0.54 for predicting no change"}}, "known_limit": "Against measurements of liquid metals on crystals with a gap, this method's works of separation did worse than predicting no change. They are those of ideal, clean faces, and can be many times the measured ones, above all on diamond, SiC and nitrides.", "warnings": ["Nothing tests how far the two crystals would react in time, or whether this interface could be grown. Other faces, endings or oxygen contents can give very different values."], "caution": "Some of these results are doubtful; see the notes after them.", "substrate": {"formula": "BaZnO2", "space_group": "P3_121", "lattice_lengths_A": [5.863, 5.863, 6.701], "face": "(0001)", "cells_in_the_ending": 2, "outer_planes_before_relaxing": "O, Zn₂ at 0.8 Å, Ba₂O₂ at 1.8 Å, O₂ at 2.2 Å", "on_the_relaxed_bare_face": "each element's outermost atom lies at a depth of 0.0 Å for O, 0.2 Å for Zn and 0.7 Å for Ba", "hse06_gap_eV": 3.98, "r2scan_rvv10_gap_without_spin_orbit_coupling_eV": 2.82, "spin_orbit_coupling_included": true, "bare_ionisation_energy_eV": 5.79, "bare_electron_affinity_eV": 1.81}, "film": {"formula": "Sb2Te", "space_group": "P-3m1", "lattice_lengths_A": [4.316, 4.316, 17.768], "face": "(0001)", "cells_in_the_ending": 1, "outer_planes_before_relaxing": "Sb, Sb at 1.5 Å", "on_the_relaxed_bare_face": "each element's outermost atom lies at a depth of 0.0 Å for Sb and 7.6 Å for Te", "note": "The lattice lengths are the unstrained crystal's, and the bare levels the strained film's.", "bare_work_function_eV": 4.62}, "fit": "7 cells of Sb₂Te(0001) on 4 of BaZnO₂(0001), with [1-540] along [1-210], in 119.1 Å² and 207 atoms; the film is strained by +2.7% and +2.7% in the plane and −4.0% along its normal", "values": {"electron_barrier_eV": 1.81, "hole_barrier_eV": 2.17, "work_of_separation_J_per_m2": 0.75, "shortest_distance_across_A": 1.98, "interface_dipole_eV": 1.0}, "standard_errors": {"electron_barrier_eV": 0.07, "hole_barrier_eV": 0.07, "interface_dipole_eV": 0.07}, "definitions": {"electron_barrier_eV": "The substrate's conduction edge less the Fermi level.", "hole_barrier_eV": "The Fermi level less the substrate's valence edge.", "work_of_separation_J_per_m2": "The energy to part the interface into two relaxed slabs, with the film still strained.", "shortest_distance_across_A": "The shortest distance between an atom of the substrate and one of the film.", "interface_dipole_eV": "How far joining raises the film's levels against the substrate's, from where a common vacuum level puts them.", "standard_errors": "Rough allowances for tied endings, a field in a slab, charge in r²SCAN's bands or a semimetal's gap on the k-mesh. They aren't statistical, and leave out the method's own error."}, "search": ["the learned potential PET-MAD, with D3's dispersion, relaxed 120 placings of 6 pairs of endings, and has a work of separation of 0.80 J/m² for this one", "BaZnO₂(0001) is made neutral by a partly filled outer plane, and ends, before relaxing and in 2 cells of its face, in O, Zn₂ at 0.8 Å, Ba₂O₂ at 1.8 Å, O₂ at 2.2 Å", "Sb₂Te ends, before relaxing and in one cell of its face, in Sb, Sb at 1.5 Å"], "other_endings": ["in the same DFT with Sb₂Te ending in Te, Sb at 1.7 Å, which ranks 0.02 J/m² behind: electron barrier 2.08 eV, hole barrier 1.90 eV, dipole +0.88 eV and work of separation 0.73 J/m², with a bare work function of 4.77 eV for Sb₂Te and Sb–O nearest across (its joined cell's furthest atom, of Sb, moved 1.28 Å; less sure, for a rearranged joined cell and a rearranged bare slab)", "in the same DFT with BaZnO₂ ending in BaO₂, Zn₂ at 1.1 Å, Ba₂O₂ at 2.1 Å, O₂ at 2.5 Å, which ranks 0.29 J/m² behind: electron barrier 1.38 eV, hole barrier 2.60 eV, dipole +1.88 eV and work of separation 0.38 J/m², with a bare ionisation energy of 5.34 eV for BaZnO₂ and Sb–O nearest across (its joined cell's furthest atom, of O, moved 1.16 Å)"], "bonding": "shortest distance across 1.98 Å (Sb–O, the film's atom first); contacts within 1.17 times their covalent radii and 0.7 Å of both atoms' shortest: Sb–O 1.7 per nm² at 1.98–2.03 Å, Sb–Zn 2.5 per nm² at 2.62–2.70 Å, Sb–Ba 0.8 per nm² at 3.53 Å", "structure": {"cell_A": [[5.863, 10.155, 0.0], [-11.726, 0.0, 0.0], [0.0, 0.0, 50.4]], "symbols": "O Ba Ba O O Zn Zn O O Ba Ba O O Zn Zn O O Ba Ba O O Zn Zn O O Ba Ba O O Zn Zn O O Ba Ba O O Zn Zn O O Ba Ba O O Zn Zn O O Ba Ba O O Zn Zn O O Ba Ba O O Zn Zn O O Ba Ba O O Zn Zn O O Ba Ba O O Zn Zn O O Ba Ba O O Zn Zn O O Ba Ba O O Zn Zn O O Ba Ba O O Zn Zn O O Ba Ba O O Zn Zn O O Ba Ba O O Zn Zn O O Ba Ba O O Zn Zn O O Ba Ba O O Zn Zn O O Ba Ba O O Zn Zn O Te Sb Te Sb Te Sb Sb Sb Sb Te Sb Te Sb Te Sb Sb Sb Sb Te Sb Te Sb Te Sb Sb Sb Sb Te Sb Te Sb Te Sb Sb Sb Sb Te Sb Te Sb Te Sb Sb Sb Sb Te Sb Te Sb Te Sb Sb Sb Sb Te Sb Te Sb Te Sb Sb Sb Sb", "substrate_atoms": 144, "positions_from_the_learned_potential_A": [[-5.39, 2.33, 7.35], [-9.99, 0.1, 7.51], [-0.55, 4.64, 7.28], [-2.39, 3.7, 8.34], [-5.24, 8.07, 7.89], [-0.93, 8.24, 8.81], [-4.1, 3.04, 8.6], [-2.22, 9.53, 9.2], [-5.19, 4.42, 9.5], [-1.06, 1.91, 9.65], [-3.9, 6.72, 9.72], [-4.24, 1.46, 9.92], [-1.31, 6.75, 10.03], [2.48, 10.13, 10.77], [-0.6, 5.14, 10.81], [-4.19, 8.64, 11.65], [-1.35, 3.64, 11.74], [-0.97, 8.45, 12.03], [-3.97, 3.33, 11.9], [-2.09, 0.65, 12.17], [-5.05, 5.74, 12.2], [-1.22, 2.1, 13.05], [-4.15, 7.18, 13.05], [-2.42, 7.22, 13.88], [-5.35, 2.15, 13.88], [-9.7, -0.0, 14.16], [-0.9, 5.08, 14.16], [-2.42, 2.93, 14.44], [-5.35, 8.01, 14.44], [-1.22, 8.05, 15.28], [-4.15, 2.97, 15.28], [-2.11, 9.52, 16.12], [-5.04, 4.44, 16.12], [-1.01, 1.76, 16.4], [-3.94, 6.83, 16.4], [-4.26, 1.51, 16.68], [-1.33, 6.59, 16.68], [-3.43, -0.0, 17.51], [-0.5, 5.08, 17.51], [-4.26, 8.64, 18.35], [-1.33, 3.56, 18.35], [-1.01, 8.4, 18.63], [-3.94, 3.32, 18.63], [-2.11, 0.63, 18.91], [-5.04, 5.71, 18.91], [-1.22, 2.1, 19.75], [-4.15, 7.18, 19.75], [-2.42, 7.22, 20.59], [-5.35, 2.15, 20.59], [-9.7, -0.0, 20.86], [-0.9, 5.08, 20.86], [-2.42, 2.93, 21.14], [-5.35, 8.01, 21.14], [-1.21, 8.04, 21.98], [-4.15, 2.96, 21.98], [-2.11, 9.51, 22.78], [-5.09, 4.37, 22.86], [-0.99, 1.71, 23.04], [-3.94, 6.79, 23.04], [-4.19, 1.51, 23.4], [-1.3, 6.55, 23.35], [-3.38, 0.03, 24.33], [-0.51, 5.17, 24.39], [-4.13, 8.57, 24.99], [-1.18, 3.49, 25.08], [-1.0, 8.5, 25.26], [-3.84, 3.5, 25.17], [-1.89, 0.68, 25.49], [-4.89, 5.78, 25.43], [-1.12, 2.1, 26.37], [-3.95, 7.13, 26.33], [-2.14, 6.63, 26.76], [0.48, 2.33, 7.35], [-4.13, 0.1, 7.51], [-6.42, 4.64, 7.28], [-8.25, 3.7, 8.34], [0.63, 8.07, 7.89], [-6.8, 8.24, 8.81], [-9.97, 3.04, 8.6], [3.65, 9.53, 9.2], [0.68, 4.42, 9.5], [-6.92, 1.91, 9.65], [1.96, 6.72, 9.72], [-10.1, 1.46, 9.92], [-7.17, 6.75, 10.03], [-3.39, 10.13, 10.77], [-6.46, 5.14, 10.81], [1.67, 8.64, 11.65], [-7.22, 3.64, 11.74], [-6.83, 8.45, 12.03], [1.89, 3.33, 11.9], [-7.96, 0.65, 12.17], [0.81, 5.74, 12.2], [-7.08, 2.1, 13.05], [1.72, 7.18, 13.05], [3.44, 7.22, 13.88], [0.51, 2.15, 13.88], [2.03, 10.15, 14.16], [-6.77, 5.08, 14.16], [-8.29, 2.93, 14.44], [0.51, 8.01, 14.44], [-7.08, 8.05, 15.28], [1.72, 2.97, 15.28], [3.75, 9.52, 16.12], [0.82, 4.44, 16.12], [-6.88, 1.76, 16.4], [1.92, 6.83, 16.4], [-10.12, 1.51, 16.68], [-7.19, 6.59, 16.68], [-9.3, -0.0, 17.51], [-6.36, 5.08, 17.51], [1.6, 8.64, 18.35], [-7.19, 3.56, 18.35], [4.85, 8.4, 18.63], [1.92, 3.32, 18.63], [-7.98, 0.63, 18.91], [0.82, 5.71, 18.91], [-7.08, 2.1, 19.75], [1.72, 7.18, 19.75], [3.44, 7.22, 20.59], [0.51, 2.15, 20.59], [2.03, 10.15, 20.86], [-6.77, 5.08, 20.86], [-8.29, 2.93, 21.14], [0.51, 8.01, 21.14], [-7.07, 8.03, 22.0], [-10.01, 2.97, 21.99], [3.74, 9.48, 22.85], [0.84, 4.4, 22.88], [-6.84, 1.74, 23.07], [1.93, 6.81, 23.04], [-10.12, 1.5, 23.38], [-7.18, 6.55, 23.37], [-9.29, 0.02, 24.25], [-6.4, 5.13, 24.38], [1.59, 8.65, 25.02], [-7.1, 3.51, 25.15], [-6.74, 8.44, 25.33], [1.93, 3.44, 25.26], [-7.83, 0.73, 25.36], [1.0, 5.78, 25.5], [-7.1, 2.1, 26.4], [1.94, 7.22, 26.23], [3.68, 6.89, 26.93], [0.97, 4.68, 43.12], [-9.08, 2.75, 41.51], [-8.24, 5.16, 39.6], [0.97, 4.68, 37.73], [-9.08, 2.74, 36.1], [-8.25, 5.16, 33.69], [0.95, 4.68, 32.24], [-8.98, 2.69, 30.11], [-8.19, 5.44, 28.33], [-9.92, 0.33, 43.12], [-2.38, 8.55, 41.51], [-7.4, 0.81, 39.6], [-9.92, 0.32, 37.73], [-2.38, 8.54, 36.1], [-7.41, 0.81, 33.69], [-9.89, 0.42, 32.17], [-2.42, 8.4, 30.11], [-7.26, 0.89, 28.7], [-2.38, 1.78, 43.12], [5.16, 10.0, 41.51], [0.13, 2.26, 39.6], [-2.38, 1.77, 37.73], [5.16, 9.99, 36.1], [0.13, 2.26, 33.69], [-2.38, 1.78, 32.25], [5.11, 9.98, 30.05], [0.09, 2.25, 28.68], [-3.22, 6.13, 43.12], [-1.54, 4.2, 41.51], [-0.7, 6.61, 39.6], [-3.22, 6.13, 37.73], [-1.54, 4.19, 36.1], [-0.71, 6.61, 33.69], [-3.22, 6.2, 32.21], [-1.61, 4.22, 30.04], [-0.96, 6.56, 28.36], [4.32, 7.58, 43.12], [-5.73, 5.65, 41.51], [-4.89, 8.06, 39.6], [4.32, 7.58, 37.73], [-5.73, 5.64, 36.1], [-4.9, 8.06, 33.69], [4.22, 7.55, 32.18], [-5.79, 5.62, 30.03], [-4.89, 8.01, 28.71], [0.13, 9.03, 43.12], [1.81, 7.1, 41.51], [2.65, 9.51, 39.6], [0.13, 9.03, 37.73], [1.81, 7.09, 36.1], [2.64, 9.51, 33.69], [0.13, 9.03, 32.25], [1.98, 7.16, 30.09], [2.63, 9.53, 28.55], [-6.57, 3.23, 43.12], [-4.89, 1.3, 41.51], [-4.05, 3.71, 39.6], [-6.57, 3.22, 37.73], [-4.89, 1.29, 36.1], [-4.06, 3.71, 33.69], [-6.62, 3.21, 32.24], [-4.79, 1.28, 30.17], [-4.1, 3.65, 28.68]], "relaxed_positions_A": [[-5.39, 2.33, 7.35], [-9.99, 0.1, 7.51], [-0.55, 4.64, 7.28], [-2.39, 3.7, 8.34], [-5.24, 8.07, 7.89], [-0.93, 8.24, 8.81], [-4.1, 3.04, 8.6], [-2.22, 9.53, 9.2], [-5.19, 4.42, 9.5], [-1.06, 1.91, 9.65], [-3.9, 6.72, 9.72], [-4.24, 1.46, 9.92], [-1.31, 6.75, 10.03], [2.48, 10.13, 10.77], [-0.6, 5.14, 10.81], [-4.19, 8.64, 11.65], [-1.35, 3.64, 11.74], [-0.97, 8.45, 12.03], [-3.97, 3.33, 11.9], [-2.09, 0.65, 12.17], [-5.05, 5.74, 12.2], [-1.22, 2.1, 13.05], [-4.15, 7.18, 13.05], [-2.42, 7.22, 13.88], [-5.35, 2.15, 13.88], [-9.7, 0.0, 14.16], [-0.9, 5.08, 14.16], [-2.42, 2.93, 14.44], [-5.35, 8.01, 14.44], [-1.22, 8.05, 15.28], [-4.15, 2.97, 15.28], [-2.11, 9.52, 16.12], [-5.04, 4.44, 16.12], [-1.01, 1.76, 16.4], [-3.94, 6.83, 16.4], [-4.26, 1.51, 16.68], [-1.33, 6.59, 16.68], [-3.43, 0.0, 17.51], [-0.5, 5.08, 17.51], [-4.26, 8.64, 18.35], [-1.33, 3.56, 18.35], [-1.01, 8.4, 18.63], [-3.94, 3.32, 18.63], [-2.11, 0.63, 18.91], [-5.04, 5.71, 18.91], [-1.22, 2.1, 19.75], [-4.15, 7.18, 19.75], [-2.42, 7.22, 20.59], [-5.35, 2.15, 20.59], [-9.7, 0.0, 20.86], [-0.9, 5.08, 20.86], [-2.42, 2.93, 21.14], [-5.35, 8.01, 21.14], [-1.22, 8.05, 21.97], [-4.15, 2.97, 21.97], [-2.11, 9.51, 22.79], [-5.09, 4.38, 22.86], [-1.0, 1.73, 23.05], [-3.94, 6.79, 23.04], [-4.19, 1.54, 23.41], [-1.31, 6.56, 23.34], [-3.39, 0.05, 24.33], [-0.51, 5.17, 24.38], [-4.12, 8.56, 24.98], [-1.16, 3.5, 25.09], [-1.02, 8.48, 25.23], [-3.83, 3.53, 25.17], [-1.9, 0.71, 25.49], [-4.92, 5.8, 25.41], [-1.09, 2.1, 26.38], [-3.98, 7.14, 26.33], [-2.19, 6.55, 26.71], [0.48, 2.33, 7.35], [-4.13, 0.1, 7.51], [-6.42, 4.64, 7.28], [-8.25, 3.7, 8.34], [0.63, 8.07, 7.89], [-6.8, 8.24, 8.81], [-9.97, 3.04, 8.6], [3.65, 9.53, 9.2], [0.68, 4.42, 9.5], [-6.92, 1.91, 9.65], [1.96, 6.72, 9.72], [-10.1, 1.46, 9.92], [-7.17, 6.75, 10.03], [-3.39, 10.13, 10.77], [-6.46, 5.14, 10.81], [1.67, 8.64, 11.65], [-7.22, 3.64, 11.74], [-6.83, 8.45, 12.03], [1.89, 3.33, 11.9], [-7.96, 0.65, 12.17], [0.81, 5.74, 12.2], [-7.08, 2.1, 13.05], [1.72, 7.18, 13.05], [3.44, 7.22, 13.88], [0.51, 2.15, 13.88], [2.03, 10.15, 14.16], [-6.77, 5.08, 14.16], [-8.29, 2.93, 14.44], [0.51, 8.01, 14.44], [-7.08, 8.05, 15.28], [1.72, 2.97, 15.28], [3.75, 9.52, 16.12], [0.82, 4.44, 16.12], [-6.88, 1.76, 16.4], [1.92, 6.83, 16.4], [-10.12, 1.51, 16.68], [-7.19, 6.59, 16.68], [-9.3, 0.0, 17.51], [-6.36, 5.08, 17.51], [1.6, 8.64, 18.35], [-7.19, 3.56, 18.35], [4.85, 8.4, 18.63], [1.92, 3.32, 18.63], [-7.98, 0.63, 18.91], [0.82, 5.71, 18.91], [-7.08, 2.1, 19.75], [1.72, 7.18, 19.75], [3.44, 7.22, 20.59], [0.51, 2.15, 20.59], [2.03, 10.15, 20.86], [-6.77, 5.08, 20.86], [-8.29, 2.93, 21.14], [0.51, 8.01, 21.14], [-7.08, 8.04, 21.99], [-10.01, 2.98, 21.98], [3.75, 9.49, 22.84], [0.83, 4.41, 22.89], [-6.84, 1.76, 23.08], [1.92, 6.82, 23.03], [-10.12, 1.53, 23.4], [-7.2, 6.55, 23.37], [-9.31, 0.03, 24.26], [-6.41, 5.12, 24.38], [1.57, 8.66, 24.98], [-7.09, 3.49, 25.18], [-6.73, 8.47, 25.28], [1.92, 3.45, 25.26], [-7.84, 0.71, 25.36], [1.0, 5.8, 25.49], [-7.11, 2.07, 26.42], [1.95, 7.25, 26.21], [3.67, 7.08, 27.0], [0.96, 4.67, 43.21], [-9.08, 2.74, 41.6], [-8.24, 5.15, 39.69], [0.97, 4.67, 37.82], [-9.08, 2.73, 36.19], [-8.25, 5.15, 33.78], [0.96, 4.66, 32.32], [-8.97, 2.81, 30.14], [-8.16, 5.49, 28.25], [-9.92, 0.32, 43.21], [-2.38, 8.54, 41.6], [-7.41, 0.8, 39.69], [-9.92, 0.32, 37.82], [-2.38, 8.54, 36.19], [-7.41, 0.8, 33.78], [-9.92, 0.36, 32.25], [-2.35, 8.37, 30.03], [-7.3, 0.91, 28.79], [-2.39, 1.77, 43.21], [5.15, 9.99, 41.6], [0.13, 2.25, 39.69], [-2.38, 1.77, 37.82], [5.15, 9.99, 36.19], [0.12, 2.25, 33.78], [-2.38, 1.77, 32.33], [5.1, 9.98, 30.08], [0.13, 2.24, 28.7], [-3.22, 6.12, 43.21], [-1.55, 4.19, 41.6], [-0.71, 6.61, 39.69], [-3.22, 6.12, 37.82], [-1.55, 4.19, 36.19], [-0.71, 6.6, 33.78], [-3.24, 6.18, 32.31], [-1.6, 4.22, 30.01], [-0.94, 6.51, 28.23], [4.32, 7.57, 43.21], [-5.73, 5.64, 41.6], [-4.89, 8.06, 39.69], [4.32, 7.57, 37.82], [-5.73, 5.64, 36.19], [-4.9, 8.06, 33.78], [4.21, 7.54, 32.22], [-5.8, 5.6, 30.03], [-4.89, 8.02, 28.71], [0.13, 9.03, 43.21], [1.8, 7.09, 41.6], [2.64, 9.51, 39.69], [0.13, 9.02, 37.82], [1.8, 7.09, 36.19], [2.64, 9.51, 33.78], [0.13, 9.03, 32.33], [1.97, 7.12, 30.08], [2.61, 9.51, 28.58], [-6.57, 3.22, 43.21], [-4.9, 1.29, 41.6], [-4.06, 3.7, 39.69], [-6.57, 3.22, 37.82], [-4.9, 1.28, 36.19], [-4.06, 3.7, 33.78], [-6.6, 3.2, 32.33], [-4.8, 1.25, 30.22], [-4.12, 3.62, 28.69]], "largest_force_eV_per_A": 0.024}, "notes_on_the_results": {"warnings": ["BaZnO₂'s bare levels, and so the dipole, are those of its partly filled plane, and may be far from a real surface's. So may the line-up, where the crystals hardly bond.", "Sb₂Te has few states at its Fermi level, which its faces, strain or doping can therefore move, and it's calculated without spin–orbit coupling. On this k-mesh its slab shows a gap of 0.14 eV, within which that level is unsure, and the standard errors allow half of it.", "Alone, the slab of BaZnO₂ has rearranged, moving an atom of O by 2.4 Å. Its bare levels are that slab's, and the work is measured against it."]}, "run_times": ["structure search with the learned potential PET-MAD and D3 (207 atoms): 1,039 s on 16 vCPUs (AMD EPYC).", "r²SCAN+rVV10 potentials and edges of a bulk crystal in our DFT code (12 atoms): 10 s on 16 vCPUs (Intel Xeon).", "HSE06 band edges of a bulk crystal in our DFT code (12 atoms): 13 s on 16 vCPUs (AMD EPYC).", "r²SCAN+rVV10 relaxation of a slab in our DFT code, 7 runs (63 to 207 atoms): 30 to 1,368 s each on 16 vCPUs (AMD EPYC, Intel Xeon).", "r²SCAN+rVV10 single point of a slab in our DFT code, 3 runs (207 atoms): 430 to 789 s each on 60 vCPUs (AMD EPYC, Intel Xeon).", "r²SCAN+rVV10 single point of a slab in our DFT code, 4 runs (63 to 144 atoms): 57 to 346 s each on 16 vCPUs (AMD EPYC)."]}